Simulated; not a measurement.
{"material": "Cmce Ba₅Sb₄(100) on Fm-3m PbS(100)", "family": "junctions of semiconductors and insulators", "design": {"substrate": "PbS", "film": "Ba5Sb4", "fit": 1}, "method": "One abrupt interface between two stoichiometric slabs in vacuum, at 0 K, with the film strained to the substrate. Indices are on the axes of each space group's standard setting. Each crystal was relaxed beforehand in r²SCAN+rVV10 in VASP. The learned potential PET-MAD ranked its faces and endings, and with D3 chose the arrangement, and but for magnetic metals and some other magnets set the film's thinning and inner displacements and each slab's far face, which DFT holds as they are. r²SCAN+rVV10 in our DFT code (PAW, 480 eV, dipole correction) relaxed up to 6 Å on each side of the interface, and the same atoms of each slab alone, for up to three pairs of endings. The values are those of the pair with the highest work of separation less the cost of its two cuts, which is the potential's less what the bare slabs gain in DFT. Band edges are those of the unstrained bulk crystals in HSE06, plus any spin–orbit shift, lined up by the atoms' potentials in each slab's middle, and followed to the interface along any field there. The spin–orbit shifts of PbS are HSE06's own, on that build. They're how far the whole zone's edges move, against the mean potential, when the coupling is turned on. The spin–orbit shifts of Ba₅Sb₄ are from r²SCAN in VASP.", "check_against_measurements": {"summary": "The valence offsets were compared with published measurements on 103 pairs, whatever face was measured, and the conduction offsets on 40, many of them derived from measured gaps. They were 0.91 and 0.93 eV off (root mean square). Half of the valence offsets were within 0.38 eV, but 19 missed by over 1 eV, and the worst by 3.9 eV. Sorted afterwards, those with a face that is said to be made neutral by a partly filled plane, or with a warning of a field, did no better than predicting no change, and those with a gap of over 6 eV were about 1.2 eV off. The work and the dipole are unchecked. About a fifth of the library was added after this comparison: most of its magnets, ordered alloys and semimetals, every crystal of over 24 atoms, and those with Pr, Nd or a noble gas.", "properties": {"valence offset": {"bar": "missed, with a mean error in a change of 0.92 eV, against a bar of 0.35 and 1.76 for predicting no change", "least_change_taken_as_resolved": "0.95 eV"}, "conduction offset": {"bar": "missed, with a mean error in a change of 0.70 eV, against a bar of 0.35 and 1.42 for predicting no change", "least_change_taken_as_resolved": "0.95 eV"}}}, "known_limit": "Our DFT code often warns that a k-mesh, which is shifted off Γ, lacks the crystal's symmetry. For 107 bulk crystals with that warning, the HSE06 gaps were within 0.1 eV of VASP's. Its effect on the slabs is untested.", "warnings": ["Nothing tests how far the two crystals would react in time, or whether this interface could be grown. Other faces, endings or oxygen contents can give very different values."], "caution": "Some of these results are doubtful; see the notes after them.", "substrate": {"formula": "PbS", "space_group": "Fm-3m", "lattice_lengths_A": [5.944, 5.944, 5.944], "face": "(100)", "cells_in_the_ending": 1, "outer_planes_before_relaxing": "PbS, PbS at 3.0 Å", "on_the_relaxed_bare_face": "each element's outermost atom lies at a depth of 0.0 Å for Pb and 0.0 Å for S", "hse06_gap_eV": 0.3, "r2scan_rvv10_gap_without_spin_orbit_coupling_eV": 0.59, "spin_orbit_coupling_included": true, "bare_ionisation_energy_eV": 4.41, "bare_electron_affinity_eV": 4.1}, "film": {"formula": "Ba5Sb4", "space_group": "Cmce", "lattice_lengths_A": [17.812, 9.064, 9.107], "face": "(100)", "cells_in_the_ending": 1, "outer_planes_before_relaxing": "Sb₂, Ba₄ at 0.9 Å", "on_the_relaxed_bare_face": "each element's outermost atom lies at a depth of 0.0 Å for Sb and 0.8 Å for Ba", "note": "The lattice lengths are the unstrained crystal's, and the bare levels the strained film's.", "hse06_gap_eV": 0.7, "r2scan_rvv10_gap_without_spin_orbit_coupling_eV": 0.46, "spin_orbit_coupling_included": true, "bare_ionisation_energy_eV": 4.53, "bare_electron_affinity_eV": 3.84}, "fit": "1 cell of Ba₅Sb₄(100) on 5 of PbS(100), with [001] along [01-3], in 88.3 Å² and 134 atoms; the film is strained by +3.7% and +3.2% in the plane and −1.7% along its normal", "values": {"valence_offset_eV": 0.12, "conduction_offset_eV": 0.52, "work_of_separation_J_per_m2": 0.69, "shortest_distance_across_A": 2.93, "interface_dipole_eV": 0.25, "alignment": "between types I and II, as the two valence edges are nearly level"}, "standard_errors": {}, "definitions": {"valence_offset_eV": "The film's valence edge less the substrate's.", "conduction_offset_eV": "The film's conduction edge less the substrate's.", "work_of_separation_J_per_m2": "The energy to part the interface into two relaxed slabs, with the film still strained.", "shortest_distance_across_A": "The shortest distance between an atom of the substrate and one of the film.", "interface_dipole_eV": "How far joining raises the film's levels against the substrate's, from where a common vacuum level puts them."}, "search": ["the learned potential PET-MAD, with D3's dispersion, relaxed 32 placings, and has a work of separation of 0.61 J/m² for this one", "PbS ends, before relaxing and in one cell of its face, in PbS, PbS at 3.0 Å", "Ba₅Sb₄ ends, before relaxing and in one cell of its face, in Sb₂, Ba₄ at 0.9 Å"], "other_endings": [], "bonding": "shortest distance across 2.93 Å (Sb–Pb, the film's atom first); contacts within 1.17 times their covalent radii and 0.7 Å of both atoms' shortest: Sb–Pb 3.4 per nm² at 2.93–3.29 Å, Ba–S 5.7 per nm² at 3.00–3.65 Å, Ba–Pb 1.1 per nm² at 4.20 Å", "structure": {"cell_A": [[4.203, 8.407, 0.0], [-8.407, 4.203, 0.0], [0.0, 0.0, 61.44]], "symbols": "Pb S Pb S Pb S Pb S Pb S Pb S Pb S Pb S Pb S Pb S Pb S Pb S Pb S Pb S Pb S Pb S Pb S Pb S Pb S Pb S Pb S Pb S Pb S Pb S Pb S Pb S Pb S Pb S Pb S Pb S Pb S Pb S Pb S Pb S Pb S Pb S Pb S Pb S Pb S Pb S Sb Sb Ba Ba Ba Ba Ba Ba Sb Sb Sb Sb Ba Ba Ba Ba Sb Sb Sb Sb Ba Ba Ba Ba Ba Ba Sb Sb Sb Sb Ba Ba Ba Ba Sb Sb Sb Sb Ba Ba Ba Ba Ba Ba Sb Sb Sb Sb Ba Ba Ba Ba Sb Sb", "substrate_atoms": 80, "positions_from_the_learned_potential_A": [[-2.1, 6.31, 6.72], [-4.2, 4.21, 6.77], [-4.2, 4.2, 9.54], [-2.1, 6.3, 9.5], [-2.1, 6.3, 12.65], [-4.2, 4.2, 12.65], [-4.2, 4.2, 15.62], [-2.1, 6.3, 15.62], [-2.1, 6.3, 18.6], [-4.2, 4.2, 18.6], [-4.2, 4.2, 21.57], [-2.1, 6.3, 21.57], [-2.05, 6.38, 24.4], [-4.17, 4.18, 24.62], [-4.24, 4.16, 27.39], [-1.59, 5.69, 29.45], [-2.1, 10.51, 6.72], [-4.2, 8.41, 6.77], [-4.2, 8.4, 9.54], [-2.1, 10.51, 9.5], [-2.1, 10.51, 12.65], [-4.2, 8.41, 12.65], [-4.2, 8.41, 15.62], [-2.1, 10.51, 15.62], [-2.1, 10.51, 18.6], [-4.2, 8.41, 18.6], [-4.2, 8.41, 21.57], [-2.1, 10.51, 21.57], [-2.12, 10.44, 24.61], [-4.21, 8.39, 24.53], [-4.77, 8.21, 28.2], [-2.01, 10.73, 27.44], [-6.3, 6.31, 6.72], [-8.4, 4.21, 6.77], [-4.2, 12.61, 9.54], [-6.3, 6.3, 9.5], [-6.3, 6.3, 12.65], [0.0, 0.0, 12.65], [0.0, 0.0, 15.62], [-6.3, 6.3, 15.62], [-6.3, 6.3, 18.6], [0.0, 0.0, 18.6], [0.0, 0.0, 21.57], [-6.3, 6.3, 21.57], [-6.29, 6.4, 24.49], [4.17, 8.36, 24.71], [4.14, 8.44, 27.42], [-6.23, 6.18, 27.18], [2.11, 6.31, 6.72], [0.01, 4.21, 6.77], [0.0, 4.2, 9.54], [2.11, 6.3, 9.5], [2.1, 6.3, 12.65], [0.0, 4.2, 12.65], [0.0, 4.2, 15.62], [2.1, 6.3, 15.62], [2.1, 6.3, 18.6], [0.0, 4.2, 18.6], [0.0, 4.2, 21.57], [2.1, 6.3, 21.57], [2.05, 6.25, 24.63], [-0.03, 4.22, 24.51], [0.03, 4.14, 27.9], [2.16, 6.22, 27.78], [-2.1, 2.1, 6.72], [0.01, 8.41, 6.77], [0.0, 8.4, 9.54], [-2.1, 2.1, 9.5], [-2.1, 2.1, 12.65], [0.0, 8.41, 12.65], [0.0, 8.41, 15.62], [-2.1, 2.1, 15.62], [-2.1, 2.1, 18.6], [0.0, 8.41, 18.6], [0.0, 8.41, 21.57], [-2.1, 2.1, 21.57], [-2.1, 2.1, 24.62], [-0.01, 8.38, 24.47], [-0.16, 8.69, 27.91], [-2.13, 2.01, 27.56], [-0.35, 9.45, 54.72], [-6.66, 7.35, 54.72], [-3.25, 7.63, 53.86], [1.47, 6.55, 53.85], [-1.65, 2.86, 53.86], [-6.37, 3.94, 53.86], [-0.34, 9.44, 51.31], [-6.65, 7.34, 51.31], [-1.06, 5.7, 51.42], [-3.83, 4.79, 51.42], [3.39, 8.73, 51.42], [-4.09, 10.16, 51.42], [-1.71, 3.14, 48.81], [-6.64, 3.8, 48.81], [-3.18, 7.34, 48.81], [1.74, 6.68, 48.81], [-0.35, 9.44, 47.89], [-6.65, 7.34, 47.89], [-4.55, 11.55, 46.09], [-2.45, 5.24, 46.08], [1.02, 5.24, 45.16], [-2.47, 8.78, 45.16], [-5.91, 5.25, 45.16], [-2.43, 1.7, 45.16], [-4.55, 11.54, 42.61], [-2.45, 5.24, 42.61], [-5.26, 7.82, 42.61], [0.36, 2.67, 42.61], [-0.82, 10.84, 42.61], [0.12, 8.05, 42.61], [-5.91, 5.25, 40.05], [-2.43, 1.7, 40.06], [1.02, 5.24, 40.06], [-2.46, 8.78, 40.05], [-4.55, 11.55, 39.13], [-2.45, 5.24, 39.13], [-0.35, 9.45, 37.33], [-6.65, 7.34, 37.33], [-3.19, 7.34, 36.4], [1.74, 6.68, 36.4], [-1.71, 3.15, 36.4], [-6.64, 3.8, 36.4], [-0.29, 9.44, 33.97], [-6.68, 7.37, 33.92], [-1.07, 5.67, 33.89], [-3.86, 4.78, 33.82], [3.41, 8.75, 33.77], [-4.12, 10.16, 33.78], [-1.78, 3.11, 31.16], [-6.59, 3.83, 31.31], [-3.09, 7.4, 31.42], [1.25, 6.5, 31.0], [-0.38, 9.54, 30.72], [-6.68, 7.32, 30.47]], "relaxed_positions_A": [[-2.1, 6.31, 6.72], [-4.2, 4.21, 6.77], [-4.2, 4.2, 9.54], [-2.1, 6.3, 9.5], [-2.1, 6.3, 12.65], [-4.2, 4.2, 12.65], [-4.2, 4.2, 15.62], [-2.1, 6.3, 15.62], [-2.1, 6.3, 18.6], [-4.2, 4.2, 18.6], [-4.2, 4.2, 21.57], [-2.1, 6.3, 21.57], [-2.06, 6.38, 24.41], [-4.17, 4.2, 24.56], [-4.19, 4.23, 27.35], [-1.6, 5.69, 29.43], [-2.1, 10.51, 6.72], [-4.2, 8.41, 6.77], [-4.2, 8.4, 9.54], [-2.1, 10.51, 9.5], [-2.1, 10.51, 12.65], [-4.2, 8.41, 12.65], [-4.2, 8.41, 15.62], [-2.1, 10.51, 15.62], [-2.1, 10.51, 18.6], [-4.2, 8.41, 18.6], [-4.2, 8.41, 21.57], [-2.1, 10.51, 21.57], [-2.13, 10.45, 24.62], [-4.21, 8.41, 24.56], [-4.73, 8.2, 28.13], [-1.99, 10.81, 27.5], [-6.3, 6.31, 6.72], [-8.4, 4.21, 6.77], [-4.2, 12.61, 9.54], [-6.3, 6.3, 9.5], [-6.3, 6.3, 12.65], [0.0, 0.0, 12.65], [0.0, 0.0, 15.62], [-6.3, 6.3, 15.62], [-6.3, 6.3, 18.6], [0.0, 0.0, 18.6], [0.0, 0.0, 21.57], [-6.3, 6.3, 21.57], [-6.3, 6.41, 24.48], [4.17, 8.38, 24.66], [4.11, 8.45, 27.38], [-6.26, 6.19, 27.17], [2.11, 6.31, 6.72], [0.01, 4.21, 6.77], [0.0, 4.2, 9.54], [2.11, 6.3, 9.5], [2.1, 6.3, 12.65], [0.0, 4.2, 12.65], [0.0, 4.2, 15.62], [2.1, 6.3, 15.62], [2.1, 6.3, 18.6], [0.0, 4.2, 18.6], [0.0, 4.2, 21.57], [2.1, 6.3, 21.57], [2.04, 6.26, 24.62], [-0.04, 4.23, 24.53], [0.05, 4.12, 27.84], [2.17, 6.22, 27.77], [-2.1, 2.1, 6.72], [0.01, 8.41, 6.77], [0.0, 8.4, 9.54], [-2.1, 2.1, 9.5], [-2.1, 2.1, 12.65], [0.0, 8.41, 12.65], [0.0, 8.41, 15.62], [-2.1, 2.1, 15.62], [-2.1, 2.1, 18.6], [0.0, 8.41, 18.6], [0.0, 8.41, 21.57], [-2.1, 2.1, 21.57], [-2.13, 2.11, 24.6], [-0.01, 8.4, 24.46], [-0.21, 8.68, 27.89], [-2.15, 2.01, 27.57], [-0.35, 9.42, 54.69], [-6.66, 7.32, 54.69], [-3.25, 7.6, 53.84], [1.47, 6.52, 53.83], [-1.65, 2.83, 53.83], [-6.37, 3.9, 53.83], [-0.34, 9.41, 51.29], [-6.65, 7.3, 51.28], [-1.06, 5.67, 51.4], [-3.83, 4.75, 51.4], [3.39, 8.69, 51.4], [-4.09, 10.13, 51.4], [-1.71, 3.11, 48.79], [-6.64, 3.76, 48.79], [-3.19, 7.31, 48.79], [1.74, 6.65, 48.79], [-0.35, 9.41, 47.86], [-6.65, 7.31, 47.87], [-4.55, 11.52, 46.06], [-2.45, 5.21, 46.06], [1.01, 5.2, 45.14], [-2.47, 8.75, 45.14], [-5.91, 5.22, 45.14], [-2.43, 1.67, 45.14], [-4.55, 11.51, 42.58], [-2.45, 5.21, 42.58], [-5.26, 7.78, 42.58], [0.36, 2.63, 42.59], [-0.82, 10.8, 42.58], [0.12, 8.02, 42.58], [-5.91, 5.21, 40.03], [-2.43, 1.66, 40.03], [1.02, 5.2, 40.03], [-2.47, 8.75, 40.03], [-4.55, 11.51, 39.11], [-2.45, 5.21, 39.11], [-0.35, 9.42, 37.3], [-6.65, 7.31, 37.3], [-3.19, 7.3, 36.38], [1.74, 6.65, 36.38], [-1.71, 3.11, 36.38], [-6.64, 3.77, 36.38], [-0.28, 9.44, 33.95], [-6.69, 7.32, 33.88], [-1.07, 5.63, 33.87], [-3.87, 4.74, 33.8], [3.43, 8.73, 33.71], [-4.12, 10.15, 33.72], [-1.79, 3.07, 31.05], [-6.63, 3.76, 31.1], [-3.11, 7.37, 31.41], [1.25, 6.46, 30.94], [-0.38, 9.49, 30.7], [-6.64, 7.27, 30.45]], "largest_force_eV_per_A": 0.062}, "notes_on_the_results": {"warnings": ["Spin–orbit coupling may close or invert PbS's gap, so its edges may be out by a few tenths of an eV.", "The joined cell has rearranged, moving an atom of S in PbS by 2.1 Å, and another search could end elsewhere.", "The comparison with measurements had no search of the whole zone, and took every spin–orbit shift from r²SCAN, so it doesn't test how the edges of PbS are found here."]}, "run_times": ["structure search with the learned potential PET-MAD and D3 (134 atoms): 193 s on 16 vCPUs (AMD EPYC).", "r²SCAN+rVV10 potentials and edges of a bulk crystal in our DFT code, 2 runs (2 to 18 atoms): 5 to 13 s each on 16 vCPUs (AMD EPYC).", "HSE06 band edges of a bulk crystal in our DFT code, 2 runs (2 to 18 atoms): 8 to 25 s each on 16 vCPUs (AMD EPYC).", "r²SCAN+rVV10 relaxation of a slab in our DFT code, 3 runs (54 to 134 atoms): 26 to 501 s each on 16 vCPUs (AMD EPYC, Intel Xeon).", "r²SCAN+rVV10 single point of a slab in our DFT code, 3 runs (54 to 134 atoms): 14 to 192 s each on 16 vCPUs (AMD EPYC, Intel Xeon).", "HSE06 band edges of PbS, at listed points and over the zone, in our DFT code (2 atoms): 9 s on 16 vCPUs (AMD EPYC).", "HSE06 band edges of PbS over the zone, without and with spin–orbit coupling, each started from r²SCAN, in our DFT code (2 atoms): 54 s on 16 vCPUs (Intel Xeon).", "HSE06 band edges of Ba₅Sb₄, at listed points and over the zone, in our DFT code (18 atoms): 44 s on 16 vCPUs (Intel Xeon)."]}